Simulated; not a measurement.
{"formula": "FrRuS2", "space_group": "Immm", "property": "magnetic ground state among collinear orders", "method": {"name": "r²SCAN+rVV10", "program": "dft", "known_error": "On insulators without a U in our tests, it told rightly whether a magnet has a net moment or is an antiferromagnet in 124 of 135, missed measured ordered moments by 0.4 μB on average, and gave an order to 9 of 22 that really have none."}, "notes": ["The moments are spins alone, and a site's is that within a sphere whose radius is about 0.4 of its atom's shortest bond.", "The values with spin–orbit coupling rest on a further run, with no atom moved and the spins started along c. All the others leave it out.", "Nearly all the compounds of Fr from which the hull is built are copies of like elements' compounds, so a missing competing phase is likelier than usual.", "The magnetic orders were compared without spin–orbit coupling, which is strong on Ru, and can change which is lowest."], "caution": "Some of these results are doubtful; see the notes after them.", "structure": {"cell": {"a": 5.419, "b": 7.121, "c": 12.092}, "sites": [["Fr", "4i", 0, 0, 0.3322], ["Ru", "4e", 0.2494, 0, 0], ["S", "4g", 0, 0.2528, 0], ["S", "4j", 0.5, 0, 0.1493]], "relaxed_in": "r²SCAN+rVV10", "starting_structure": "a guess, made by putting other elements into another crystal's structure, with its cell estimated from like compounds, by learned potentials and a fit to DFT's volumes"}, "values": {"magnetic_order": "antiferromagnetic", "kind_of_order_is_decided_in_this_method": true, "net_moment_μB_per_formula_unit": 0.0, "site_moments_μB": {"Ru": [0.76, -0.76]}, "with_spin_orbit": {"sizes_of_spin_moments_μB": {"Ru": 0.74}}, "without_it_on_the_same_k_points": {"sizes_of_spin_moments_μB": {"Ru": 0.76}}, "list_of_orders": [{"order": "the ground state's order (spins opposed in all of the Ru–Ru pairs at 2.69 Å, half at 6.99 Å and all at 7.11 Å)", "energy_meV_per_magnetic_atom": -15.0}, {"order": "spins opposed in all of the Ru–Ru pairs at 2.69 Å, all at 6.99 Å and none at 7.11 Å", "energy_meV_per_magnetic_atom": -14.9}, {"order": "spins opposed in all of the Ru–Ru pairs at 2.69 Å, half at 6.99 Å and none at 7.11 Å", "energy_meV_per_magnetic_atom": -14.4}, {"order": "spins opposed in all of the Ru–Ru pairs at 2.69 Å, 1/4 at 6.99 Å and half at 7.11 Å", "energy_meV_per_magnetic_atom": -14.1}, {"order": "parallel spins (0.4 μB on Ru)", "energy_meV_per_magnetic_atom": 0}]}, "ground_state": {"method": "r²SCAN+rVV10", "program": "dft", "energy_above_hull_meV_per_atom": 69}, "notes_on_the_results": {"notes": ["By their coarse meshes of k-points, the list's energies can be several meV off.", "Spins are opposed in all of the Ru–Ru pairs at 2.71 Å.", "This is the lowest state found from 14 collinear starts. The list's distances and energies, per Ru, are from rougher runs with fewer k-points, on the structure relaxed from parallel spins. With the two compared states relaxed and with the full k-points, this state lies 17.8 meV per Ru below parallel spins. The list leaves out further states, from −13.3 up.", "Calculated moments can open a gap as narrow as this crystal's in one that is really a metal, as r²SCAN's do in TaSe₂, though a real gap may also be wider."]}}